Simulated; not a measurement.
{"material": "R-3m Sb(0001) on I4/mmm Ba₄As₂O(001)", "family": "metals on semiconductors and insulators", "design": {"substrate": "Ba4As2O", "film": "Sb", "fit": 1}, "method": "One abrupt interface between two stoichiometric slabs in vacuum, at 0 K, with the film strained to the substrate. Indices are on the axes of each space group's standard setting. Each crystal was relaxed beforehand in r²SCAN+rVV10 in VASP. The learned potential PET-MAD ranked its faces and endings, and with D3 chose the arrangement, and but for magnetic metals and some other magnets set the film's thinning and inner displacements and each slab's far face, which DFT holds as they are. r²SCAN+rVV10 in our DFT code (PAW, 480 eV, dipole correction) relaxed up to 6 Å on each side of the interface, and the same atoms of each slab alone, for up to three pairs of endings. The values are those of the pair with the highest work of separation less the cost of its two cuts, which is the potential's less what the bare slabs gain in DFT. Band edges are those of the unstrained bulk crystals in HSE06, plus any spin–orbit shift from r²SCAN in VASP, lined up by the atoms' potentials in each slab's middle, and followed to the interface along any field there.", "check_against_measurements": {"summary": "The barriers were compared with published measurements on 249 pairs, whatever face was measured and with a pair's two barriers related by its measured gap, and were 0.45 eV off for electrons and 0.53 for holes (root mean square), with the largest misses on wide gaps. Their differences between two substrates under one metal beat predicting none, though for electrons only narrowly without the gaps of over 5 eV, but those between two metals on one substrate didn't: they were 0.44 eV off against 0.38, though 70% of those measured at 0.2 eV or more had the right sign. The works were compared with those of 62 pairs, mostly from liquid drops on ceramics or glass and then raised by 28% (the median by which the solid metals' calculated surface energies exceed their liquids' measured surface tensions), and were 0.76 J/m² too high on average, most of all on nitrides, SiC and diamond, and their differences were worse than predicting none (1.04 against 0.54 J/m²). The dipole is unchecked. Where two metals' barriers were calculated to differ by 0.65 eV or more, the measured difference was typically a third of that, so a ranking of metals is the calculation's, and may not hold in real contacts. The 25 electron barriers that were calculated at 0.6 eV or less, with 1.5 eV or more for holes, were 0.5 eV too low on average. About a fifth of the library was added after this comparison: most of its magnets, ordered alloys and semimetals, every crystal of over 24 atoms, and those with Pr, Nd or a noble gas. Eleven electron barriers with those metals, seven of them Cr's, were then 0.77 eV off, or 0.43 without Cr on BN, which was 2.2 eV too low. Three more were stopped unfinished.", "properties": {"electron barrier": {"bar": "missed, with an error in a change of substrate of 0.63 eV, against a bar of 0.40 and 1.31 for predicting no change", "least_change_taken_as_resolved": "0.65 eV"}, "hole barrier": {"bar": "missed, with an error in a change of substrate of 0.80 eV, against a bar of 0.40 and 1.71 for predicting no change", "least_change_taken_as_resolved": "0.8 eV"}}, "failed": {"a barrier's change between two metals on one substrate": "an error of 0.44 eV, against a bar of 0.40 and 0.38 for predicting no change", "work of separation": "an error in a change of 1.04 J/m², against a bar of 0.45 and 0.54 for predicting no change"}}, "known_limit": "Against measurements of liquid metals on crystals with a gap, this method's works of separation did worse than predicting no change. They are those of ideal, clean faces, and can be many times the measured ones, above all on diamond, SiC and nitrides. Our DFT code often warns that a k-mesh, which is shifted off Γ, lacks the crystal's symmetry. For 107 bulk crystals with that warning, the HSE06 gaps were within 0.1 eV of VASP's. Its effect on the slabs is untested.", "warnings": ["Nothing tests how far the two crystals would react in time, or whether this interface could be grown. Other faces, endings or oxygen contents can give very different values."], "caution": "Some of these results are doubtful; see the notes after them.", "substrate": {"formula": "Ba4As2O", "space_group": "I4/mmm", "lattice_lengths_A": [5.136, 5.136, 17.242], "face": "(001)", "cells_in_the_ending": 1, "outer_planes_before_relaxing": "Ba, As at 0.7 Å", "on_the_relaxed_bare_face": "each element's outermost atom lies at a depth of 0.0 Å for Ba, 0.7 Å for As and 2.5 Å for O", "hse06_gap_eV": 1.13, "r2scan_rvv10_gap_without_spin_orbit_coupling_eV": 0.94, "spin_orbit_coupling_included": true, "bare_ionisation_energy_eV": 3.3, "bare_electron_affinity_eV": 2.17}, "film": {"formula": "Sb", "space_group": "R-3m", "lattice_lengths_A": [4.33, 4.33, 11.337], "face": "(0001)", "cells_in_the_ending": 1, "outer_planes_before_relaxing": "Sb, Sb at 1.5 Å", "note": "The lattice lengths are the unstrained crystal's, and the bare levels the strained film's.", "bare_work_function_eV": 4.21}, "fit": "5 cells of Sb(0001) on 3 of Ba₄As₂O(001), with [10-10] along [1-10], in 79.1 Å² and 103 atoms; the film is strained by +0.7% and −3.1% in the plane and +1.7% along its normal", "values": {"electron_barrier_eV": 0.55, "hole_barrier_eV": 0.58, "work_of_separation_J_per_m2": 0.49, "shortest_distance_across_A": 3.56, "interface_dipole_eV": 1.48}, "standard_errors": {}, "definitions": {"electron_barrier_eV": "The substrate's conduction edge less the Fermi level.", "hole_barrier_eV": "The Fermi level less the substrate's valence edge.", "work_of_separation_J_per_m2": "The energy to part the interface into two relaxed slabs, with the film still strained.", "shortest_distance_across_A": "The shortest distance between an atom of the substrate and one of the film.", "interface_dipole_eV": "How far joining raises the film's levels against the substrate's, from where a common vacuum level puts them."}, "search": ["the learned potential PET-MAD, with D3's dispersion, relaxed 32 placings, and has a work of separation of 0.56 J/m² for this one", "Ba₄As₂O ends, before relaxing and in one cell of its face, in Ba, As at 0.7 Å", "Sb ends, before relaxing and in one cell of its face, in Sb, Sb at 1.5 Å"], "other_endings": [], "bonding": "shortest distance across 3.56 Å (Sb–Ba, the film's atom first); contacts within 1.17 times their covalent radii and 0.7 Å of both atoms' shortest: Sb–Ba 8.8 per nm² at 3.56–4.00 Å", "structure": {"cell_A": [[5.136, 5.136, 0.0], [-10.272, 5.136, 0.0], [0.0, 0.0, 53.76]], "symbols": "Ba As Ba Ba O As Ba Ba As Ba Ba O As Ba Ba As Ba Ba O As Ba Ba As Ba Ba O As Ba Ba As Ba Ba O As Ba Ba As Ba Ba O As Ba Ba As Ba Ba O As Ba Ba As Ba Ba O As Ba Ba As Ba Ba O As Ba Sb Sb Sb Sb Sb Sb Sb Sb Sb Sb Sb Sb Sb Sb Sb Sb Sb Sb Sb Sb Sb Sb Sb Sb Sb Sb Sb Sb Sb Sb Sb Sb Sb Sb Sb Sb Sb Sb Sb Sb", "substrate_atoms": 63, "positions_from_the_learned_potential_A": [[-5.13, 5.15, 7.16], [-2.57, 7.7, 7.89], [-2.57, 5.14, 10.14], [-5.14, 7.71, 10.14], [-5.13, 5.14, 9.73], [-2.57, 7.7, 12.63], [-5.14, 5.14, 13.31], [-2.57, 7.7, 15.89], [-5.14, 5.14, 16.57], [-5.14, 7.7, 18.91], [-2.57, 5.14, 18.91], [-2.57, 7.7, 18.91], [-5.14, 5.14, 21.25], [-2.57, 7.7, 21.93], [-5.14, 5.14, 24.51], [-2.57, 7.7, 25.19], [-2.57, 5.15, 27.8], [-5.12, 7.7, 27.78], [-5.15, 5.12, 28.0], [-2.52, 7.76, 29.89], [-5.32, 4.97, 30.65], [0.0, 0.01, 7.16], [2.56, 2.57, 7.89], [-7.71, 5.14, 10.14], [-0.0, 2.57, 10.14], [0.0, 0.0, 9.73], [2.57, 2.57, 12.63], [0.0, 0.0, 13.31], [2.57, 2.57, 15.89], [0.0, 0.0, 16.57], [0.0, 2.57, 18.91], [-7.7, 5.14, 18.91], [2.57, 2.57, 18.91], [0.0, 0.0, 21.25], [2.57, 2.57, 21.93], [0.0, 0.0, 24.51], [2.57, 2.57, 25.19], [-7.71, 5.15, 27.59], [-0.04, 2.59, 27.61], [0.01, 0.02, 27.94], [2.5, 2.55, 29.88], [0.06, 0.19, 30.65], [0.0, 5.15, 7.16], [-2.57, 2.57, 7.89], [2.57, 5.14, 10.14], [-5.14, 2.57, 10.14], [0.0, 5.14, 9.73], [-2.57, 2.57, 12.63], [0.0, 5.14, 13.31], [-2.57, 2.57, 15.89], [0.0, 5.14, 16.57], [-0.0, 7.7, 18.91], [2.57, 5.14, 18.91], [-2.57, 2.57, 18.91], [0.0, 5.14, 21.25], [-2.57, 2.57, 21.93], [0.0, 5.14, 24.51], [-2.57, 2.57, 25.19], [2.59, 5.11, 27.63], [0.01, 7.69, 27.61], [0.02, 5.14, 27.96], [-2.56, 2.51, 29.9], [0.18, 5.13, 30.65], [-1.91, 8.13, 46.6], [-7.75, 5.37, 45.07], [-5.4, 4.64, 42.71], [-6.11, 7.01, 41.19], [-7.81, 5.31, 38.89], [-5.43, 4.61, 37.37], [-2.05, 8.0, 35.08], [-7.85, 5.2, 33.51], [0.14, 0.94, 46.6], [-0.56, 3.32, 45.07], [1.79, 2.58, 42.71], [1.08, 4.96, 41.19], [-0.62, 3.26, 38.89], [1.76, 2.56, 37.35], [0.01, 0.78, 35.03], [-0.73, 3.13, 33.48], [-6.02, 7.1, 46.6], [3.55, 4.34, 45.07], [-4.38, 8.75, 42.71], [0.05, 0.85, 41.19], [3.49, 4.29, 38.89], [-4.42, 8.72, 37.37], [-6.15, 6.96, 35.04], [3.37, 4.17, 33.48], [-2.94, 4.02, 46.6], [-3.64, 6.4, 45.07], [-1.29, 5.67, 42.71], [-2.0, 8.04, 41.19], [-3.7, 6.34, 38.89], [-1.32, 5.63, 37.37], [-3.06, 3.87, 35.05], [-3.73, 6.27, 33.53], [1.17, 5.05, 46.6], [0.46, 7.42, 45.07], [-2.32, 1.56, 42.71], [-3.03, 3.93, 41.19], [0.41, 7.37, 38.89], [-2.35, 1.52, 37.36], [1.01, 4.91, 35.02], [0.28, 7.36, 33.51]], "relaxed_positions_A": [[-5.13, 5.15, 7.16], [-2.57, 7.7, 7.89], [-2.57, 5.14, 10.14], [-5.14, 7.71, 10.14], [-5.13, 5.14, 9.73], [-2.57, 7.7, 12.63], [-5.14, 5.14, 13.31], [-2.57, 7.7, 15.89], [-5.14, 5.14, 16.57], [-5.14, 7.7, 18.91], [-2.57, 5.14, 18.91], [-2.57, 7.7, 18.91], [-5.14, 5.14, 21.25], [-2.57, 7.7, 21.93], [-5.14, 5.14, 24.51], [-2.57, 7.7, 25.19], [-2.58, 5.14, 27.78], [-5.13, 7.7, 27.78], [-5.16, 5.11, 28.0], [-2.54, 7.73, 29.91], [-5.33, 4.95, 30.62], [0.0, 0.01, 7.16], [2.56, 2.57, 7.89], [-7.71, 5.14, 10.14], [-0.0, 2.57, 10.14], [0.0, 0.0, 9.73], [2.57, 2.57, 12.63], [0.0, 0.0, 13.31], [2.57, 2.57, 15.89], [0.0, 0.0, 16.57], [0.0, 2.57, 18.91], [-7.7, 5.14, 18.91], [2.57, 2.57, 18.91], [0.0, 0.0, 21.25], [2.57, 2.57, 21.93], [0.0, 0.0, 24.51], [2.57, 2.57, 25.19], [-7.71, 5.14, 27.57], [-0.03, 2.59, 27.59], [0.01, 0.02, 27.94], [2.52, 2.56, 29.91], [0.08, 0.19, 30.61], [0.0, 5.15, 7.16], [-2.57, 2.57, 7.89], [2.57, 5.14, 10.14], [-5.14, 2.57, 10.14], [0.0, 5.14, 9.73], [-2.57, 2.57, 12.63], [0.0, 5.14, 13.31], [-2.57, 2.57, 15.89], [0.0, 5.14, 16.57], [0.0, 7.7, 18.91], [2.57, 5.14, 18.91], [-2.57, 2.57, 18.91], [0.0, 5.14, 21.25], [-2.57, 2.57, 21.93], [0.0, 5.14, 24.51], [-2.57, 2.57, 25.19], [2.59, 5.11, 27.62], [0.0, 7.69, 27.59], [0.02, 5.14, 27.95], [-2.57, 2.51, 29.91], [0.17, 5.14, 30.6], [-1.9, 8.15, 46.57], [-7.74, 5.39, 45.05], [-5.39, 4.66, 42.68], [-6.1, 7.04, 41.16], [-7.8, 5.34, 38.86], [-5.43, 4.62, 37.34], [-2.03, 8.02, 35.07], [-7.87, 5.22, 33.49], [0.15, 0.96, 46.57], [-0.55, 3.34, 45.05], [1.8, 2.61, 42.68], [1.09, 4.98, 41.16], [-0.61, 3.28, 38.86], [1.76, 2.56, 37.31], [-0.01, 0.77, 35.01], [-0.74, 3.12, 33.45], [-6.01, 7.12, 46.57], [3.56, 4.36, 45.05], [-4.36, 8.77, 42.68], [0.07, 0.87, 41.16], [3.5, 4.31, 38.86], [-4.41, 8.73, 37.33], [-6.13, 6.98, 35.0], [3.35, 4.15, 33.44], [-2.93, 4.04, 46.57], [-3.63, 6.42, 45.05], [-1.28, 5.69, 42.68], [-1.99, 8.06, 41.16], [-3.69, 6.36, 38.86], [-1.32, 5.64, 37.33], [-3.05, 3.9, 35.02], [-3.7, 6.31, 33.48], [1.18, 5.07, 46.57], [0.48, 7.45, 45.05], [-2.31, 1.58, 42.68], [-3.02, 3.95, 41.16], [0.42, 7.39, 38.86], [-2.35, 1.54, 37.32], [1.01, 4.91, 34.99], [0.32, 7.34, 33.49]], "largest_force_eV_per_A": 0.032}, "notes_on_the_results": {"warnings": ["Sb has few states at its Fermi level, which its faces, strain or doping can therefore move, and it's calculated without spin–orbit coupling."]}, "run_times": ["structure search with the learned potential PET-MAD and D3 (103 atoms): 97 s on 16 vCPUs (Intel Xeon).", "r²SCAN+rVV10 potentials and edges of a bulk crystal in our DFT code (7 atoms): 6 s on 16 vCPUs (AMD EPYC).", "HSE06 band edges of a bulk crystal in our DFT code (7 atoms): 10 s on 16 vCPUs (AMD EPYC).", "r²SCAN+rVV10 relaxation of a slab in our DFT code, 3 runs (40 to 103 atoms): 24 to 447 s each on 16 vCPUs (AMD EPYC, Intel Xeon).", "r²SCAN+rVV10 single point of a slab in our DFT code (103 atoms): 708 s on 60 vCPUs (Intel Xeon).", "r²SCAN+rVV10 single point of a slab in our DFT code, 2 runs (40 to 63 atoms): 165 to 341 s each on 16 vCPUs (Intel Xeon)."]}